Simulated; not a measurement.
{"formula": "Bi4CoS7", "space_group": "C2/m", "property": "effective masses", "method": {"name": "r²SCAN without spin–orbit coupling or phonons, as the bare bands' conductivity masses, averaged over each edge's carriers at 300 K", "program": "The DFT code and BoltzTraP2 26.3.1"}, "notes": ["A carrier's mass is the harmonic mean over directions.", "The distance to the next band is the least at one k-point, among the states within 0.1 eV of the edge.", "The moments are held in their order, which a real crystal may have lost at 300 K. Another order, even of nearly the same energy, can halve or double a heavy mass.", "The remaining notes are on the crystal's structure and ground state.", "The ground state's two gaps alone don't show whether spin–orbit coupling has inverted the bands.", "r²SCAN's large moments can open a gap in a chalcogenide or pnictide of Fe, Co or Ni that is really a metal, as FeSe is, though a real gap may also be over twice as wide.", "r²SCAN can choose the wrong magnetic order, or give one to a crystal that really has none."], "caution": "Some of these results are doubtful; see the notes after them.", "structure": {"cell": {"a": 12.672, "b": 3.971, "c": 11.954, "beta": 104.19}, "sites": [["Bi", "4i", 0.1202, 0, 0.422], ["Bi", "4i", 0.3199, 0, 0.1579], ["Co", "2a", 0, 0, 0], ["S", "2d", 0, 0.5, 0.5], ["S", "4i", 0.0291, 0, 0.8125], ["S", "4i", 0.2517, 0, 0.6389], ["S", "4i", 0.3561, 0, 0.9522]], "relaxed_in": "r²SCAN", "starting_structure": "a guess, made by putting other elements into another crystal's structure, and relaxing or resizing it with learned potentials"}, "values": {"electron_mass_mₑ": 13, "electron_masses_by_direction_mₑ": {"along b": 9.9, "at 10° from c": 12, "at 10° from the normal to the bc plane": 24}, "electron_density_of_states_mass_mₑ": 7.0, "effective_density_of_conduction_states_at_300_K_per_cm3": 4.7e+20, "distance_to_the_next_conduction_band_of_its_spin_eV": 0.23, "hole_mass_mₑ": 0.96, "hole_masses_by_direction_mₑ": {"at 6° from a": 0.51, "along b": 1.5, "at 6° from the normal to the ab plane": 2.0}, "hole_density_of_states_mass_mₑ": 1.5, "effective_density_of_valence_states_at_300_K_per_cm3": 4.5e+19, "distance_to_the_next_valence_band_of_its_spin_eV": 0.25}, "ground_state": {"method": "r²SCAN", "program": "dft", "energy_above_hull_meV_per_atom": 47, "magnetic_order": "antiferromagnetic"}, "notes_on_the_results": {"notes": ["Spin–orbit coupling, which is left out, takes much of r²SCAN's gap, so the real masses may be far from these, and even several times lighter.", "The gap of these bands, 0.94 eV, is well under HSE06's, 1.69, but HSE06 can overstate the gaps of such compounds, so either may be the nearer.", "The magnetic cell is twice as large as the crystal's primitive cell. That folds the bands, so the next band can be the same one, brought from another wavevector."], "on_the_method": {"known_error": "We have no test on magnets or on bands as narrow as its electrons', whose masses depend strongly on the functional, and whose real carriers often hop as small polarons."}}, "run_times": {"this_property": ["r²SCAN single point with band energies, 7 runs (24 atoms, 80 k-points, spin-polarised): from 29 s (bands at 1 k-point) to 2.4 min (bands at 320 k-points) on 16 vCPUs (AMD EPYC), summing to 9.6 min.", "BoltzTraP2, band interpolation and Boltzmann transport (24 atoms, 10 bands, 539 irreducible k-points): 14 s on 4 vCPUs (AMD EPYC).", "Together these used 2.6 vCPU-hours."]}}